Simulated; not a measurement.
{"formula": "Ba3P2O", "space_group": "Pbam", "property": "surface energy and band edges", "of": {"face": "(1 0 0)", "terminations": ["Ba, with O at 0.17 Å beneath it as cut", "Ba, with P at 0.91 Å beneath it as cut"]}, "method": {"name": "r²SCAN+rVV10 on a slab, with HSE06 for the band edges that are marked so", "program": "dft", "known_error": "We haven't tested such a face's values against measurement."}, "notes": ["The cut breaks 14.1 Ba–P (3.27 to 3.54 Å) and 7.1 Ba–O (2.65 to 3.22 Å) bonds per nm², for the two new faces together.", "The slab's two sides differ, so its energy and stress are their means, and any pair of numbers is in the order of the terminations.", "The slab is bare and stoichiometric. A learned potential (PET-OMat) chose its cut and starting positions, from which r²SCAN+rVV10 relaxed it, with its middle held. A reconstruction may have been missed."], "caution": "Some of these results are doubtful; see the notes after them.", "values": {"mean_surface_energy_J_per_m2": 0.79, "ionisation_energy_eV": null, "electron_affinity_eV": null, "mean_tensile_surface_stress_averaged_over_directions_N_per_m": 1.0, "outer_atoms_move_out_from_slab_middle_A": [{"Ba": -0.06}, {"Ba": -0.27}]}, "structure": {"cell": {"a": 11.266, "b": 11.322, "c": 5}, "sites": [["Ba", "4g", 0.016, 0.1792, 0], ["Ba", "4g", 0.179, 0.505, 0], ["Ba", "4h", 0.2308, 0.756, 0.5], ["P", "4h", 0.0157, 0.4023, 0.5], ["P", "4h", 0.0985, 1.0133, 0.5], ["O", "4g", 0.2461, 0.2287, 0]], "relaxed_in": "r²SCAN+rVV10", "starting_structure": "a guess, made by putting other elements into another crystal's structure, and relaxing or resizing it with learned potentials", "slab": {"atoms": 48, "thickness_A": 22.5, "surface_cell": {"a": 5.0, "b": 11.32, "gamma": 90.0}}}, "ground_state": {"method": "r²SCAN+rVV10", "program": "dft", "energy_above_hull_meV_per_atom": 0, "magnetic_order": "none"}, "notes_on_the_results": {"notes": ["Those differ slightly, which adds to the error of any difference between the runs, and can by itself fail a check.", "Once relaxed, the slab seems to have an electric field inside, which tilts its levels from one face to the other. So its levels are unreliable, and aren't given as values.", "Another cut of this face, which the learned potential puts about as low or lower, wasn't calculated to the end or failed a check.", "The remaining notes are on the crystal's structure and ground state.", "At its size, the gap in r²SCAN+rVV10 is typically 20 to 40% too narrow, by our tests, and can be under half the real one."]}, "run_times": {"this_property": ["The learned potential PET-OMat, first guess at the structure, which DFT may not use (24 atoms): 10 s on 4 vCPUs (AMD EPYC).", "The learned potential PET-OMat, screening and relaxations of candidate slabs, 3 runs (at most 128 atoms): from 56 s (1 face) to 6.2 min (13 faces) on 16 vCPUs (AMD EPYC), summing to 9.3 min.", "r²SCAN+rVV10 relaxation in a fixed cell, 6 runs (cell with vacuum): from 29 s (24 atoms, 10 k-points, 10 steps) to 2.5 min (48 atoms, 32 k-points, 7 steps) on 16 vCPUs (AMD EPYC), summing to 7.5 min.", "r²SCAN+rVV10 single point, 23 runs: from 8 s (24 atoms, 54 k-points) to 14 min (144 atoms, 24 k-points, cell with vacuum) on 16 vCPUs, summing to 44 min.", "r²SCAN+rVV10 single point (24 atoms, 8 k-points, cell with vacuum): 32 s on 4 vCPUs (AMD EPYC).", "r²SCAN+rVV10 single point with band energies, 4 runs: from 9 s (24 atoms, 32 k-points, bands at 1 k-point) to 2.5 min (72 atoms, 12 k-points, bands at 18 k-points, cell with vacuum) on 16 vCPUs, summing to 6.2 min.", "HSE06 single point (24 atoms, 45 k-points): 31 s on 32 vCPUs (AMD EPYC).", "HSE06 single point, 2 runs (8 k-points, cell with vacuum): 65 s (24 atoms) and 3.2 min (48 atoms) on 16 vCPUs (AMD EPYC).", "r²SCAN+rVV10 relaxation in a fixed cell (24 atoms, 32 k-points, cell with vacuum, 4 steps): 5.0 min on 16 vCPUs (AMD EPYC).", "r²SCAN+rVV10 single point (24 atoms, 55 k-points, cell with vacuum): 86 s on 16 vCPUs (AMD EPYC).", "r²SCAN+rVV10 single point (24 atoms, 8 k-points, cell with vacuum): 2.8 min on 4 vCPUs (Intel Xeon).", "HSE06 single point (24 atoms, 8 k-points, cell with vacuum): 20 min on 16 vCPUs (Intel Xeon).", "Together these used 27 vCPU-hours.", "These runs were for 5 cuts of its faces together."]}}